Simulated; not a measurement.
{"property": "segregation of a dopant, solute or vacancy to a planar fault", "host": "GaN", "host_structure": "wurtzite", "fault": "I1 stacking fault on (0 0 0 1)", "guest": "interstitial H, at a charge of +1", "series": ["Interstitials at the I1 stacking fault on (0 0 0 1) in wurtzite GaN"], "definition": "A segregation energy is that of the cell with the guest at a site, less that with it at the reference, 10.2 Å from the fault's middle. A negative one means that the fault binds the guest. The cell has a uniform background of opposite charge, and no free carriers. The record is for this charge alone, which needn't be the stable one. The fault is polar: in r²SCAN an electron's potential energy steps by −0.092 eV across it, as the height rises towards the cation face. So a positive guest lies 0.092 eV higher anywhere above the fault, until free carriers screen the step. Its energies are shifted to count from the crystal on the other side, with the repeated cell's own field taken out. Every method takes r²SCAN's step, so they agree more than they otherwise would.", "method": "r²SCAN, with plane waves and PAW, in a fixed periodic cell of 216 sites, in which the faults lie 23 Å apart and the guest 11.0 Å from its images. The learned potential PET-MAD, which knows no charge, relaxed 30 starts, in the empty spheres and bonds near the fault and far from it. r²SCAN relaxed every atom from 25 starts, among them the potential's lowest forms, shaken and without symmetry. The plane waves faded out smoothly about a cutoff of 510 eV, with Gaussian smearing of 0.01 eV, and energies are taken to zero width. The k-mesh was 2×2×1, shifted off Γ. The DFT code's search for lower electronic states ran on each final structure, and included magnetic ones. HSE06 and PBEsol repeated the main sites as single points on r²SCAN's structures, at 480 and 480 eV. The structures were scaled by 1.000 for PBEsol, which brings the pure host to that functional's own volume. There is no spin–orbit coupling, and no vibration or temperature. Neighbours are listed out to 2.37 Å, or to 1.22 times the nearest one's distance if that is more.", "known_errors": "No segregation energy has been checked against a measurement. Wider or longer cells moved ten guests' energies by 0.003 eV (3%) on average, and at most by 0.019. A search with about three times the starts, and harder shakes, changed one of 32 cases drawn at random by over 0.01 eV: an interstitial H, by 0.08. None of those guests had a lone pair.", "segregation_energy_on_the_lowest_site_found_in_the_fault's_own_layers_eV": {"r2SCAN": 0.026, "HSE06": 0.018, "PBEsol": 0.029}, "agreement": "The methods agree on the sign. They span 0.011, or 45% of their mean size.", "lowest_site_near_the_fault": {"height_ang": -2.36, "segregation_energy_eV": {"r2SCAN": -0.021, "HSE06": -0.025, "PBEsol": -0.017}}, "sites": [{"height_ang": 0.22, "segregation_energy_eV": {"r2SCAN": 0.026, "HSE06": 0.018, "PBEsol": 0.029}, "r2SCAN": {"neighbours_ang": "1 N at 1.008, 1 Ga at 1.916", "bader_charge_e": 0.25, "gap_on_a_mesh_that_misses_the_band_edges_eV": 2.92}}, {"height_ang": -0.44, "segregation_energy_eV": {"r2SCAN": 0.1}, "r2SCAN": {"neighbours_ang": "1 N at 1.033, 3 Ga at 2.065, 3 N at 2.308", "bader_charge_e": 0.38, "gap_on_a_mesh_that_misses_the_band_edges_eV": 2.93}}, {"height_ang": -2.0, "segregation_energy_eV": {"r2SCAN": 0.145}, "r2SCAN": {"neighbours_ang": "1 N at 1.030, 2 Ga at 2.054, 1 Ga at 2.089, 2 N at 2.311", "bader_charge_e": 0.36, "gap_on_a_mesh_that_misses_the_band_edges_eV": 2.89}}, {"height_ang": -2.36, "segregation_energy_eV": {"r2SCAN": -0.021, "HSE06": -0.025, "PBEsol": -0.017}, "r2SCAN": {"neighbours_ang": "1 N at 1.009, 1 Ga at 1.914", "bader_charge_e": 0.24, "gap_on_a_mesh_that_misses_the_band_edges_eV": 2.95}}, {"height_ang": 2.87, "segregation_energy_eV": {"r2SCAN": 0.245}, "r2SCAN": {"neighbours_ang": "1 N at 1.012, 1 Ga at 1.843, 2 Ga at 2.284", "bader_charge_e": 0.23, "gap_on_a_mesh_that_misses_the_band_edges_eV": 2.85}}, {"height_ang": -3.1, "segregation_energy_eV": {"r2SCAN": 0.294}, "r2SCAN": {"neighbours_ang": "1 N at 1.025, 2 Ga at 2.045, 1 Ga at 2.050, 1 Ga at 2.169, 2 N at 2.347, 1 N at 2.353", "bader_charge_e": 0.35, "gap_on_a_mesh_that_misses_the_band_edges_eV": 2.96}}, {"height_ang": 3.21, "segregation_energy_eV": {"r2SCAN": 0.234}, "r2SCAN": {"neighbours_ang": "1 N at 1.031, 2 Ga at 2.049, 1 Ga at 2.099, 2 N at 2.302", "bader_charge_e": 0.37, "gap_on_a_mesh_that_misses_the_band_edges_eV": 2.86}}, {"height_ang": 3.46, "segregation_energy_eV": {"r2SCAN": 0.282}, "r2SCAN": {"neighbours_ang": "1 N at 1.020, 1 Ga at 1.862, 1 Ga at 2.211, 1 Ga at 2.240, 1 N at 2.280", "bader_charge_e": 0.27, "gap_on_a_mesh_that_misses_the_band_edges_eV": 2.85}}, {"height_ang": -4.58, "segregation_energy_eV": {"r2SCAN": 0.135}, "r2SCAN": {"neighbours_ang": "1 N at 1.031, 2 Ga at 2.052, 1 Ga at 2.096, 2 N at 2.306", "bader_charge_e": 0.37, "gap_on_a_mesh_that_misses_the_band_edges_eV": 2.93}}, {"height_ang": 4.68, "segregation_energy_eV": {"r2SCAN": 0.387}, "r2SCAN": {"neighbours_ang": "1 N at 1.025, 1 Ga at 2.035, 2 Ga at 2.054, 1 Ga at 2.169, 1 N at 2.333, 2 N at 2.356", "bader_charge_e": 0.35, "gap_on_a_mesh_that_misses_the_band_edges_eV": 2.9}}, {"height_ang": -9.52, "segregation_energy_eV": {"r2SCAN": 0.185}, "r2SCAN": {"neighbours_ang": "1 N at 1.021, 1 Ga at 1.863, 1 Ga at 2.208, 1 Ga at 2.238, 1 N at 2.270", "bader_charge_e": 0.27, "gap_on_a_mesh_that_misses_the_band_edges_eV": 2.94}}, {"height_ang": -9.77, "segregation_energy_eV": {"r2SCAN": 0.136}, "r2SCAN": {"neighbours_ang": "1 N at 1.030, 2 Ga at 2.052, 1 Ga at 2.095, 2 N at 2.306", "bader_charge_e": 0.37, "gap_on_a_mesh_that_misses_the_band_edges_eV": 2.95}}, {"height_ang": 9.86, "segregation_energy_eV": {"r2SCAN": 0.384}, "r2SCAN": {"neighbours_ang": "1 N at 1.025, 1 Ga at 2.041, 2 Ga at 2.050, 1 Ga at 2.170, 1 N at 2.342, 2 N at 2.352", "bader_charge_e": 0.35, "gap_on_a_mesh_that_misses_the_band_edges_eV": 2.92}}, {"height_ang": -10.15, "role": "the reference", "stands_at_eV": 0.0, "r2SCAN": {"neighbours_ang": "1 N at 1.008, 1 Ga at 1.911", "bader_charge_e": 0.24, "gap_on_a_mesh_that_misses_the_band_edges_eV": 2.94}}], "clean_fault_r2SCAN": {"energy_mJ_per_m2": 25.0, "expansion_along_the_normal_ang": 0.005, "volume_for_each_site_ang3": 11.38}, "perfect_crystal_r2SCAN": {"space_group": "P6_3mc (186)", "unstrained_cell_to_which_the_indices_refer": {"a_ang": 3.184, "b_ang": 3.184, "c_ang": 5.184, "alpha": 90.0, "beta": 90.0, "gamma": 120.0}, "bulk_modulus_at_fixed_shape_and_sites_GPa": 197, "unstrained_gap_eV": 2.37}, "structures_r2SCAN": {"about": "The atoms are those nearest the guest, in Å from it, with z along the fault's normal.", "cell_ang": [[9.551, -5.514, 0.0], [0.0, 11.029, 0.0], [-1.592, 0.919, 23.334]], "at_a_height_of_0.22_ang": ["H 0.000 0.000 0.000", "N -0.001 0.000 1.008", "Ga -0.001 0.000 -1.916", "Ga 1.647 0.951 1.461", "Ga -0.001 -1.903 1.461", "Ga -1.648 0.951 1.461", "N 1.628 -0.941 -1.901", "N -0.001 1.880 -1.901", "N -1.629 -0.941 -1.901", "N 1.590 2.753 0.747", "N 3.179 0.000 0.747", "N 1.588 -2.754 0.747", "N -1.591 2.753 0.747", "N -1.590 -2.754 0.747", "N -3.180 0.000 0.747", "Ga 1.604 2.758 -1.204", "Ga 3.190 0.010 -1.204", "Ga 1.585 -2.769 -1.204", "Ga -1.587 -2.769 -1.204", "Ga -3.192 0.010 -1.204", "Ga -1.606 2.758 -1.204"], "at_the_reference": ["H 0.000 0.000 0.000", "N 0.000 -0.001 1.008", "Ga 0.000 -0.001 -1.911", "Ga 0.000 1.902 1.461", "Ga 1.648 -0.952 1.461", "Ga -1.648 -0.952 1.461", "N 0.000 1.879 -1.900", "N 1.628 -0.941 -1.900", "N -1.628 -0.941 -1.900", "N 1.587 2.755 0.750", "N 3.180 -0.004 0.750", "N -3.180 -0.004 0.750", "N -1.587 2.755 0.750", "N -1.593 -2.753 0.750", "N 1.593 -2.753 0.750", "Ga -1.601 2.759 -1.199", "Ga 1.601 2.759 -1.199", "Ga -1.590 -2.767 -1.199", "Ga 1.590 -2.767 -1.199", "Ga 3.191 0.006 -1.199", "Ga -3.191 0.006 -1.199"]}, "run_times": ["r²SCAN relaxation of the perfect crystal, in the DFT code (4 atoms): 12 s on 8 vCPUs (AMD EPYC).", "r²SCAN relaxation of a fault, with single points of it and of the perfect crystal, in the DFT code, 2 runs (18 to 38 atoms): 34 to 127 s each on 16 vCPUs (AMD EPYC).", "a search of a guest's sites and forms on the learned potential PET-MAD (216 atoms): 191 s on 16 vCPUs (Intel Xeon).", "r²SCAN runs of the wide cell without a guest, in the DFT code, 2 runs (216 atoms): 22 to 105 s each on 16 vCPUs (AMD EPYC).", "r²SCAN relaxation and single point of a guest at one site, in the DFT code, 25 runs (217 atoms): 308 to 1,161 s each on 16 vCPUs (AMD EPYC, Intel Xeon).", "HSE06 single points on r²SCAN's structures, in the DFT code (217 atoms): 5,018 s on 32 vCPUs (Intel Xeon).", "PBEsol search for the perfect crystal's volume, in the DFT code (4 atoms): 4 s on 8 vCPUs (AMD EPYC).", "PBEsol single points on r²SCAN's structures, in the DFT code, 3 runs (217 atoms): 224 to 282 s each on 16 vCPUs (AMD EPYC 9755, Intel Xeon, Intel Xeon 6975P-C)."]}